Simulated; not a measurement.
{"formula": "La3MnC3", "space_group": "Cmcm", "property": "magnetic ground state among collinear orders", "method": {"name": "r²SCAN", "program": "dft", "known_error": "On metals of V to Ni other than oxides and halides in our tests, it told rightly whether a magnet has a net moment or is an antiferromagnet in 82 of 96, made strong magnets' net moments 14% too large on average, and gave moments to 13 of 22 that have no magnetic order. Its competing phases and elements may have used any of our builds. Put on one zero, their energies agreed within 0.13 meV per atom in nine of ten, but about one magnetic run in fifty ended in another state."}, "notes": ["The moments are spins alone, and a site's is that within a sphere whose radius is about 0.4 of its atom's shortest bond.", "A label such as C1 counts that element's sites, in the structure's order.", "Plain r²SCAN's moments in the antiferromagnetic metals that we tested were about right where the measured ones are large, but 1 to 2 μB too high where those are about 2 μB or less. Plain r²SCAN also gives moments, small or large, to many metals that have no magnetic order."], "caution": "Some of these results are doubtful; see the notes after them.", "structure": {"cell": {"a": 8.798, "b": 10.766, "c": 5.532}, "sites": [["La", "4c", 0, 0.1105, 0.25], ["La", "8g", 0.2035, 0.378, 0.25], ["Mn", "4c", 0, 0.7018, 0.25], ["C", "4c", 0, 0.8734, 0.25], ["C", "8g", 0.1851, 0.6339, 0.25]], "relaxed_in": "r²SCAN", "starting_structure": "a guess, made by putting other elements into a known structure and scaling its cell"}, "values": {"magnetic_order": "antiferromagnetic", "kind_of_order_is_decided_in_this_method": true, "net_moment_μB_per_formula_unit": 0.0, "site_moments_μB": {"Mn": [0.71, -0.71], "C1": [0.03, -0.03], "C2": [0.07, -0.07]}, "list_of_orders": [{"order": "the ground state's order (spins opposed in all of the Mn–Mn pairs at 5.15 Å and all at 5.30 Å)", "energy_meV_per_magnetic_atom": -17.7}, {"order": "spins opposed in all of the Mn–Mn pairs at 5.15 Å and none at 5.30 Å", "energy_meV_per_magnetic_atom": -16.7}, {"order": "spins opposed in none of the Mn–Mn pairs at 5.15 Å and half at 5.30 Å", "energy_meV_per_magnetic_atom": -14.0}, {"order": "parallel spins", "energy_meV_per_magnetic_atom": 0}]}, "ground_state": {"method": "r²SCAN", "program": "dft", "energy_above_hull_meV_per_atom": 94}, "notes_on_the_results": {"notes": ["By their coarse meshes of k-points, the list's energies can be several meV off.", "Spins are opposed in all of the Mn–Mn pairs at 5.15 Å and in all at 5.30 Å. The spins form alternating (001) layers, 2.8 Å apart.", "This is the lowest state found from 15 collinear starts. The list's distances and energies, per Mn, are from rougher runs with fewer k-points, on the structure relaxed from parallel spins. With the two compared states relaxed and with the full k-points, this state lies 17.9 meV per Mn below parallel spins. The list leaves out further states, from +1.5 up."]}}